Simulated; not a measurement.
{"series": "Thermal ALD from Mo(C6H6)2 and O3 and then H2", "what_changes": "the film or its face", "about": "These values are gathered from the members' own records, and the series may have further members that aren't given here. A pair of members is compared in the methods that have both. The methods disagree on it if two put it in opposite orders, each by more than any stated margin, and it's otherwise too close to tell if one is within that margin. Signs are counted likewise. A percentage is null where the mean size is within the margin. Agreement between methods doesn't show that they're right.", "quantities": [{"quantity": "the lowest temperature at which the film grows, limited or not, in K", "methods_and_checks": ["Our own mean-field simulations of thermal ALD on one face of the film, every 25 °C from 50 to 650 °C, with rate constants from plane-wave DFT: rev-vdW-DF2's structures and vibrations, and each functional's single points. The model has only the film's own surface and buries free carbon only where a quantity says so, so it can miss the decomposition that ends a real window. It assumes that by-products never return, so that an uphill cycle can run, that a dose of Si or B limits itself, and that just one layer of a compound film can react in a cycle, and mixes freely. It also assumes that H and a co-reactant's own species don't crowd the precursor's, though in DFT's layers they do. Many windows rest on that, so a note gives rev-vdW-DF2's value with shared crowding where it differs. Each cycle has its own list of steps, whose choice can change a carbon-bearing precursor's growth hundreds of times, and decide whether there is any. A full layer can jam, since a step's products need their whole size in it, which can give a false lack of growth. Growth can be very sensitive to those sizes: making one residue 7% smaller cut one cycle's a hundredfold, and giving fragments that differ only in H their own sizes, in place of one, moved some onsets by over 200 K, in several functionals alike. Growth counts as the film's where it's near its composition, the precursor doesn't go on depositing with its residues, and no one foreign solid stays favoured, with over one atom a nm² of its foreign elements on the face, through all the doses (in unlimited growth, the precursor's) of the last cycle, or of most of the last ones where they swing. One usually is after some dose, so a real film may be impure. Growth doesn't count as self-limited where a longer dose of the precursor, or of a co-reactant with Al or Zn, was found to raise the deposit steeply, to several layers. All four functionals put every checked deposition from a halide, a carbonyl or RuO4 too far uphill, by about half of its enthalpy's mean size, so a lack of growth, or etching, may be false even where they agree. This model missed our pass mark against published processes (70% of each outcome right, and temperatures within 50 K, better than guessing their median and 75% in order). So did an earlier version, whose cases guided its changes. It ran at its own doses, on flat faces, and is fitted to no case, but wasn't built blind to any. Growth counted, self-limited or not, at any temperature that the paper tried, unless one foreign solid stayed favoured. The figures are rev-vdW-DF2's. Its new cases are too few for a pass. Of 6 processes that grew the metal, it grew it in 3, but all of those are just old cases with one more dose. In 6 that grew an oxide or a nitride, it grew no metal, but nothing else either. For 7 precursors, its temperatures of decomposition were a mean 219 K from the published ones (42% of the absolute temperature; +162 K with its sign), or 120 K (23%; +40 K) if their carbon can become graphite, against 85 K for guessing their median. Many of the published ones are only upper bounds, and one is disputed. On the old cases, which are no test of the changes, it grew the metal in 19 of the 24 that did (RPBE in 4, and rev-vdW-DF2 in 2 if every adsorbate crowds every other), and wrongly in 3 of the 11 that didn't. It was off by 78 K (16%; +58 K) in 18 lowest reported temperatures of growth, against 47 K for guessing, and by 267 K (50%; +255 K) in 8 of decomposition, or 126 K (24%; +37 K) with graphite, against 86 K. Temperatures outside 50 to 650 °C count as those ends, and without graphite 9 of the 15 precursors didn't decompose below 650 °C. Most of the processes that grew the metal burn the ligands of Ru, Rh or Ir, and none confirms the model's growth from a chloride, or of a silicide or an aluminide. The model also missed our pass mark on published processes for Co, Cu, Ni, Pt, W and four nitrides, with no silicide or aluminide among them. They were listed beforehand, but the model was then changed after runs on closely related cycles, and a few weren't calculated. In rev-vdW-DF2 it grew the metal in 13 of 15 that did (7 if every adsorbate crowds every other, and 4 in RPBE), though two of those were only a Cu precursor's own decomposition. The count stayed at 13 until more of nitrogen's steps were added, which made it 14, but that came after these results had been seen, so the gain is no test. It grew the metal in just 2 of 12 more that had been set aside as poorer tests. It grew a conducting nitride in 2 of 10 that did, and only from 450 °C. Of 28 that gave an oxide, another nitride or nothing, it wrongly grew the conductor in 11 (4 with that crowding), and nothing in 14. With O₂ or O₃ as the only co-reactant, all 12 processes of Co, Cu, Ni and W really gave oxides, but it gave the metal in 7. It was off by a mean 122 K (23% of the absolute temperature; +89 K with its sign) in 11 lowest reported temperatures of growth, most of all on the nitrides, against 79 K for guessing their median. In 11 temperatures of decomposition, many only bounds and none on Cu or Ni, it was off by 264 K (51%; +264 K), or 135 K (26%; +84 K) with graphite, against 66 K. Those figures count as 650 °C the 2 that didn't grow below that, and the 7 that didn't decompose (1 with graphite)."], "members": [{"member": "Mo(110)", "note": "None up to 923 K in rev-vdW-DF2, r²SCAN+rVV10 and optB88-vdW. The cycles already deposit from 548 K in rev-vdW-DF2 (solid MoC) and 548 K in r²SCAN+rVV10 (solid MoC), and only the favouring of that solid keeps this from counting. How much of it would form wasn't calculated. At 225 °C in RPBE the deposit rises in step with the precursor's dose, though the precursor alone deposits almost nothing. That run has only the shared steps, and may crowd the precursor's own O, N or Si differently, so either result may be false. The precursor's carbon has no sink in the model's main runs, so any that stays shuts the face, and limits the growth by assumption. A lack of deposition by the precursor alone, or a window's upper end, is therefore no sign that it's stable. In the other limit, if its carbon can also become graphite with no barrier, which may be too easy, the precursor alone first goes on depositing at 150 °C in rev-vdW-DF2. Growth counts as self-limited at 425 to 650 °C in rev-vdW-DF2; 475 to 650 °C in r²SCAN+rVV10, though it's unlimited at a lower temperature. Only thresholds tell the two apart, so it may still rise in step with the dose. Near or below the simulated amounts of O*, DFT's layers rebuild the face or react, so their saturation is unsure, and a real face may go on reacting."}, {"member": "Mo(111)", "note": "None up to 923 K in RPBE. With shared crowding, 798 K. How much of it would form wasn't calculated. At 350 °C rev-vdW-DF2 favours solid C after Mo(C6H6)2, by 0.86 eV an atom; and MoO2 after O3, by 1.56 eV an atom. The model keeps such atoms on top, for another dose to remove, so a real film may be less pure, or that solid. The precursor's carbon has no sink in the model's main runs, so any that stays shuts the face, and limits the growth by assumption. A lack of deposition by the precursor alone, or a window's upper end, is therefore no sign that it's stable. In the other limit, if its carbon can also become graphite with no barrier, which may be too easy, the precursor alone first goes on depositing at 250 °C in rev-vdW-DF2. MoO3 leaves as fast as its vapour pressure in the model allows at 625 to 650 °C in rev-vdW-DF2; 300 to 375 °C in RPBE. That rate is an upper bound, and the pressure can be several powers of ten off, so any etching, onset or end of growth there is unsure. At 325 °C in RPBE the cycles don't settle, but swing, and their mean is given. Such swings need the model's uniform layer, and may not be real. Up to 400 °C the film is etched as MoO3 in only some functionals (325 to 400 °C in RPBE), so that may be their error. At 325 °C that gas's vapour pressure is about 1e-17 Pa in rev-vdW-DF2, 1e-21 Pa in r²SCAN+rVV10, 1e-19 Pa in optB88-vdW and 1e-6 Pa in RPBE. Near or below the simulated amounts of O*, DFT's layers rebuild the face or react, so their saturation is unsure, and a real face may go on reacting."}, {"member": "Mo(321)", "note": "With shared crowding, none. At 375 °C rev-vdW-DF2 favours solid C after Mo(C6H6)2, by 0.42 eV an atom; and MoO2 after O3, by 1.68 eV an atom; and MoO2 after H2, by 0.40 eV an atom. The model keeps such atoms on top, for another dose to remove, so a real film may be less pure, or that solid. In the model all sites are alike, and each fragment and top has the best place that was found, so on this face every site can act as the step's edge, and the terraces have no paths of their own. As the precursor lands, a ligand already lets go of much of its hold on the metal, so its binding includes that, and its first barriers aren't those of the whole molecule. Whether a search finds such a form is partly chance, and can make similar precursors' binding differ by over 2 eV. The precursor's carbon has no sink in the model's main runs, so any that stays shuts the face, and limits the growth by assumption. A lack of deposition by the precursor alone, or a window's upper end, is therefore no sign that it's stable. In the other limit, if its carbon can also become graphite with no barrier, which may be too easy, the precursor alone first goes on depositing at 150 °C in rev-vdW-DF2. MoO3 leaves as fast as its vapour pressure in the model allows at 300 to 350 °C in RPBE. That rate is an upper bound, and the pressure can be several powers of ten off, so any etching, onset or end of growth there is unsure. Near or below the simulated amounts of C* and O*, DFT's layers rebuild the face or react, so their saturation is unsure, and a real face may go on reacting.", "r²SCAN+rVV10": 673.0, "optB88-vdW": 648.0}]}, {"quantity": "the lowest temperature at which the precursor by itself goes on depositing its metal, or a carbide, nitride, oxide or phosphide of it, in K", "methods_and_checks": ["Our own mean-field simulations of thermal ALD on one face of the film, every 25 °C from 50 to 650 °C, with rate constants from plane-wave DFT: rev-vdW-DF2's structures and vibrations, and each functional's single points. The model has only the film's own surface and buries free carbon only where a quantity says so, so it can miss the decomposition that ends a real window. It assumes that by-products never return, so that an uphill cycle can run, that a dose of Si or B limits itself, and that just one layer of a compound film can react in a cycle, and mixes freely. It also assumes that H and a co-reactant's own species don't crowd the precursor's, though in DFT's layers they do. Many windows rest on that, so a note gives rev-vdW-DF2's value with shared crowding where it differs. Each cycle has its own list of steps, whose choice can change a carbon-bearing precursor's growth hundreds of times, and decide whether there is any. A full layer can jam, since a step's products need their whole size in it, which can give a false lack of growth. Growth can be very sensitive to those sizes: making one residue 7% smaller cut one cycle's a hundredfold, and giving fragments that differ only in H their own sizes, in place of one, moved some onsets by over 200 K, in several functionals alike. Growth counts as the film's where it's near its composition, the precursor doesn't go on depositing with its residues, and no one foreign solid stays favoured, with over one atom a nm² of its foreign elements on the face, through all the doses (in unlimited growth, the precursor's) of the last cycle, or of most of the last ones where they swing. One usually is after some dose, so a real film may be impure. Growth doesn't count as self-limited where a longer dose of the precursor, or of a co-reactant with Al or Zn, was found to raise the deposit steeply, to several layers. All four functionals put every checked deposition from a halide, a carbonyl or RuO4 too far uphill, by about half of its enthalpy's mean size, so a lack of growth, or etching, may be false even where they agree. This model missed our pass mark against published processes (70% of each outcome right, and temperatures within 50 K, better than guessing their median and 75% in order). So did an earlier version, whose cases guided its changes. It ran at its own doses, on flat faces, and is fitted to no case, but wasn't built blind to any. Growth counted, self-limited or not, at any temperature that the paper tried, unless one foreign solid stayed favoured. The figures are rev-vdW-DF2's. Its new cases are too few for a pass. Of 6 processes that grew the metal, it grew it in 3, but all of those are just old cases with one more dose. In 6 that grew an oxide or a nitride, it grew no metal, but nothing else either. For 7 precursors, its temperatures of decomposition were a mean 219 K from the published ones (42% of the absolute temperature; +162 K with its sign), or 120 K (23%; +40 K) if their carbon can become graphite, against 85 K for guessing their median. Many of the published ones are only upper bounds, and one is disputed. On the old cases, which are no test of the changes, it grew the metal in 19 of the 24 that did (RPBE in 4, and rev-vdW-DF2 in 2 if every adsorbate crowds every other), and wrongly in 3 of the 11 that didn't. It was off by 78 K (16%; +58 K) in 18 lowest reported temperatures of growth, against 47 K for guessing, and by 267 K (50%; +255 K) in 8 of decomposition, or 126 K (24%; +37 K) with graphite, against 86 K. Temperatures outside 50 to 650 °C count as those ends, and without graphite 9 of the 15 precursors didn't decompose below 650 °C. Most of the processes that grew the metal burn the ligands of Ru, Rh or Ir, and none confirms the model's growth from a chloride, or of a silicide or an aluminide. The model also missed our pass mark on published processes for Co, Cu, Ni, Pt, W and four nitrides, with no silicide or aluminide among them. They were listed beforehand, but the model was then changed after runs on closely related cycles, and a few weren't calculated. In rev-vdW-DF2 it grew the metal in 13 of 15 that did (7 if every adsorbate crowds every other, and 4 in RPBE), though two of those were only a Cu precursor's own decomposition. The count stayed at 13 until more of nitrogen's steps were added, which made it 14, but that came after these results had been seen, so the gain is no test. It grew the metal in just 2 of 12 more that had been set aside as poorer tests. It grew a conducting nitride in 2 of 10 that did, and only from 450 °C. Of 28 that gave an oxide, another nitride or nothing, it wrongly grew the conductor in 11 (4 with that crowding), and nothing in 14. With O₂ or O₃ as the only co-reactant, all 12 processes of Co, Cu, Ni and W really gave oxides, but it gave the metal in 7. It was off by a mean 122 K (23% of the absolute temperature; +89 K with its sign) in 11 lowest reported temperatures of growth, most of all on the nitrides, against 79 K for guessing their median. In 11 temperatures of decomposition, many only bounds and none on Cu or Ni, it was off by 264 K (51%; +264 K), or 135 K (26%; +84 K) with graphite, against 66 K. Those figures count as 650 °C the 2 that didn't grow below that, and the 7 that didn't decompose (1 with graphite)."], "members": [{"member": "Mo(110)", "note": "Perhaps lower in RPBE. At 225 °C in RPBE the deposit rises in step with the precursor's dose, though the precursor alone deposits almost nothing. That run has only the shared steps, and may crowd the precursor's own O, N or Si differently, so either result may be false. The precursor's carbon has no sink in the model's main runs, so any that stays shuts the face, and limits the growth by assumption. A lack of deposition by the precursor alone, or a window's upper end, is therefore no sign that it's stable. In the other limit, if its carbon can also become graphite with no barrier, which may be too easy, the precursor alone first goes on depositing at 150 °C in rev-vdW-DF2."}, {"member": "Mo(111)", "note": "No temperature can be given in rev-vdW-DF2, r²SCAN+rVV10, optB88-vdW and RPBE. The precursor's carbon has no sink in the model's main runs, so any that stays shuts the face, and limits the growth by assumption. A lack of deposition by the precursor alone, or a window's upper end, is therefore no sign that it's stable. In the other limit, if its carbon can also become graphite with no barrier, which may be too easy, the precursor alone first goes on depositing at 250 °C in rev-vdW-DF2."}, {"member": "Mo(321)", "note": "No temperature can be given in rev-vdW-DF2 and r²SCAN+rVV10. In the model all sites are alike, and each fragment and top has the best place that was found, so on this face every site can act as the step's edge, and the terraces have no paths of their own. As the precursor lands, a ligand already lets go of much of its hold on the metal, so its binding includes that, and its first barriers aren't those of the whole molecule. Whether a search finds such a form is partly chance, and can make similar precursors' binding differ by over 2 eV. The precursor's carbon has no sink in the model's main runs, so any that stays shuts the face, and limits the growth by assumption. A lack of deposition by the precursor alone, or a window's upper end, is therefore no sign that it's stable. In the other limit, if its carbon can also become graphite with no barrier, which may be too easy, the precursor alone first goes on depositing at 150 °C in rev-vdW-DF2. Near or below the simulated amounts of C*, DFT's layers rebuild the face or react, so their saturation is unsure, and a real face may go on reacting."}]}, {"quantity": "the lowest temperature at which one dose of the precursor by itself leaves a C atom a nm² in broken ligands, in K", "methods_and_checks": ["Our own mean-field simulations of thermal ALD on one face of the film, every 25 °C from 50 to 650 °C, with rate constants from plane-wave DFT: rev-vdW-DF2's structures and vibrations, and each functional's single points. The model has only the film's own surface and buries free carbon only where a quantity says so, so it can miss the decomposition that ends a real window. It assumes that by-products never return, so that an uphill cycle can run, that a dose of Si or B limits itself, and that just one layer of a compound film can react in a cycle, and mixes freely. It also assumes that H and a co-reactant's own species don't crowd the precursor's, though in DFT's layers they do. Many windows rest on that, so a note gives rev-vdW-DF2's value with shared crowding where it differs. Each cycle has its own list of steps, whose choice can change a carbon-bearing precursor's growth hundreds of times, and decide whether there is any. A full layer can jam, since a step's products need their whole size in it, which can give a false lack of growth. Growth can be very sensitive to those sizes: making one residue 7% smaller cut one cycle's a hundredfold, and giving fragments that differ only in H their own sizes, in place of one, moved some onsets by over 200 K, in several functionals alike. Growth counts as the film's where it's near its composition, the precursor doesn't go on depositing with its residues, and no one foreign solid stays favoured, with over one atom a nm² of its foreign elements on the face, through all the doses (in unlimited growth, the precursor's) of the last cycle, or of most of the last ones where they swing. One usually is after some dose, so a real film may be impure. Growth doesn't count as self-limited where a longer dose of the precursor, or of a co-reactant with Al or Zn, was found to raise the deposit steeply, to several layers. All four functionals put every checked deposition from a halide, a carbonyl or RuO4 too far uphill, by about half of its enthalpy's mean size, so a lack of growth, or etching, may be false even where they agree. This model missed our pass mark against published processes (70% of each outcome right, and temperatures within 50 K, better than guessing their median and 75% in order). So did an earlier version, whose cases guided its changes. It ran at its own doses, on flat faces, and is fitted to no case, but wasn't built blind to any. Growth counted, self-limited or not, at any temperature that the paper tried, unless one foreign solid stayed favoured. The figures are rev-vdW-DF2's. Its new cases are too few for a pass. Of 6 processes that grew the metal, it grew it in 3, but all of those are just old cases with one more dose. In 6 that grew an oxide or a nitride, it grew no metal, but nothing else either. For 7 precursors, its temperatures of decomposition were a mean 219 K from the published ones (42% of the absolute temperature; +162 K with its sign), or 120 K (23%; +40 K) if their carbon can become graphite, against 85 K for guessing their median. Many of the published ones are only upper bounds, and one is disputed. On the old cases, which are no test of the changes, it grew the metal in 19 of the 24 that did (RPBE in 4, and rev-vdW-DF2 in 2 if every adsorbate crowds every other), and wrongly in 3 of the 11 that didn't. It was off by 78 K (16%; +58 K) in 18 lowest reported temperatures of growth, against 47 K for guessing, and by 267 K (50%; +255 K) in 8 of decomposition, or 126 K (24%; +37 K) with graphite, against 86 K. Temperatures outside 50 to 650 °C count as those ends, and without graphite 9 of the 15 precursors didn't decompose below 650 °C. Most of the processes that grew the metal burn the ligands of Ru, Rh or Ir, and none confirms the model's growth from a chloride, or of a silicide or an aluminide. The model also missed our pass mark on published processes for Co, Cu, Ni, Pt, W and four nitrides, with no silicide or aluminide among them. They were listed beforehand, but the model was then changed after runs on closely related cycles, and a few weren't calculated. In rev-vdW-DF2 it grew the metal in 13 of 15 that did (7 if every adsorbate crowds every other, and 4 in RPBE), though two of those were only a Cu precursor's own decomposition. The count stayed at 13 until more of nitrogen's steps were added, which made it 14, but that came after these results had been seen, so the gain is no test. It grew the metal in just 2 of 12 more that had been set aside as poorer tests. It grew a conducting nitride in 2 of 10 that did, and only from 450 °C. Of 28 that gave an oxide, another nitride or nothing, it wrongly grew the conductor in 11 (4 with that crowding), and nothing in 14. With O₂ or O₃ as the only co-reactant, all 12 processes of Co, Cu, Ni and W really gave oxides, but it gave the metal in 7. It was off by a mean 122 K (23% of the absolute temperature; +89 K with its sign) in 11 lowest reported temperatures of growth, most of all on the nitrides, against 79 K for guessing their median. In 11 temperatures of decomposition, many only bounds and none on Cu or Ni, it was off by 264 K (51%; +264 K), or 135 K (26%; +84 K) with graphite, against 66 K. Those figures count as 650 °C the 2 that didn't grow below that, and the 7 that didn't decompose (1 with graphite)."], "members": [{"member": "Mo(110)", "note": "Perhaps lower in rev-vdW-DF2, r²SCAN+rVV10, optB88-vdW and RPBE. At 225 °C in RPBE the deposit rises in step with the precursor's dose, though the precursor alone deposits almost nothing. That run has only the shared steps, and may crowd the precursor's own O, N or Si differently, so either result may be false. The precursor's carbon has no sink in the model's main runs, so any that stays shuts the face, and limits the growth by assumption. A lack of deposition by the precursor alone, or a window's upper end, is therefore no sign that it's stable. In the other limit, if its carbon can also become graphite with no barrier, which may be too easy, the precursor alone first goes on depositing at 150 °C in rev-vdW-DF2."}, {"member": "Mo(111)", "note": "None up to 923 K in RPBE. Perhaps lower in rev-vdW-DF2, r²SCAN+rVV10 and optB88-vdW. The precursor's carbon has no sink in the model's main runs, so any that stays shuts the face, and limits the growth by assumption. A lack of deposition by the precursor alone, or a window's upper end, is therefore no sign that it's stable. In the other limit, if its carbon can also become graphite with no barrier, which may be too easy, the precursor alone first goes on depositing at 250 °C in rev-vdW-DF2."}, {"member": "Mo(321)", "note": "Perhaps lower in rev-vdW-DF2, r²SCAN+rVV10, optB88-vdW and RPBE. In the model all sites are alike, and each fragment and top has the best place that was found, so on this face every site can act as the step's edge, and the terraces have no paths of their own. As the precursor lands, a ligand already lets go of much of its hold on the metal, so its binding includes that, and its first barriers aren't those of the whole molecule. Whether a search finds such a form is partly chance, and can make similar precursors' binding differ by over 2 eV. The precursor's carbon has no sink in the model's main runs, so any that stays shuts the face, and limits the growth by assumption. A lack of deposition by the precursor alone, or a window's upper end, is therefore no sign that it's stable. In the other limit, if its carbon can also become graphite with no barrier, which may be too easy, the precursor alone first goes on depositing at 150 °C in rev-vdW-DF2. Near or below the simulated amounts of C*, DFT's layers rebuild the face or react, so their saturation is unsure, and a real face may go on reacting."}]}, {"quantity": "the lowest temperature at which the precursor by itself goes on depositing if its carbon can also become graphite with no barrier, in K", "methods_and_checks": ["Our own mean-field simulations of thermal ALD on one face of the film, every 25 °C from 50 to 650 °C, with rate constants from plane-wave DFT: rev-vdW-DF2's structures and vibrations, and each functional's single points. The model has only the film's own surface and buries free carbon only where a quantity says so, so it can miss the decomposition that ends a real window. It assumes that by-products never return, so that an uphill cycle can run, that a dose of Si or B limits itself, and that just one layer of a compound film can react in a cycle, and mixes freely. It also assumes that H and a co-reactant's own species don't crowd the precursor's, though in DFT's layers they do. Many windows rest on that, so a note gives rev-vdW-DF2's value with shared crowding where it differs. Each cycle has its own list of steps, whose choice can change a carbon-bearing precursor's growth hundreds of times, and decide whether there is any. A full layer can jam, since a step's products need their whole size in it, which can give a false lack of growth. Growth can be very sensitive to those sizes: making one residue 7% smaller cut one cycle's a hundredfold, and giving fragments that differ only in H their own sizes, in place of one, moved some onsets by over 200 K, in several functionals alike. Growth counts as the film's where it's near its composition, the precursor doesn't go on depositing with its residues, and no one foreign solid stays favoured, with over one atom a nm² of its foreign elements on the face, through all the doses (in unlimited growth, the precursor's) of the last cycle, or of most of the last ones where they swing. One usually is after some dose, so a real film may be impure. Growth doesn't count as self-limited where a longer dose of the precursor, or of a co-reactant with Al or Zn, was found to raise the deposit steeply, to several layers. All four functionals put every checked deposition from a halide, a carbonyl or RuO4 too far uphill, by about half of its enthalpy's mean size, so a lack of growth, or etching, may be false even where they agree. This model missed our pass mark against published processes (70% of each outcome right, and temperatures within 50 K, better than guessing their median and 75% in order). So did an earlier version, whose cases guided its changes. It ran at its own doses, on flat faces, and is fitted to no case, but wasn't built blind to any. Growth counted, self-limited or not, at any temperature that the paper tried, unless one foreign solid stayed favoured. The figures are rev-vdW-DF2's. Its new cases are too few for a pass. Of 6 processes that grew the metal, it grew it in 3, but all of those are just old cases with one more dose. In 6 that grew an oxide or a nitride, it grew no metal, but nothing else either. For 7 precursors, its temperatures of decomposition were a mean 219 K from the published ones (42% of the absolute temperature; +162 K with its sign), or 120 K (23%; +40 K) if their carbon can become graphite, against 85 K for guessing their median. Many of the published ones are only upper bounds, and one is disputed. On the old cases, which are no test of the changes, it grew the metal in 19 of the 24 that did (RPBE in 4, and rev-vdW-DF2 in 2 if every adsorbate crowds every other), and wrongly in 3 of the 11 that didn't. It was off by 78 K (16%; +58 K) in 18 lowest reported temperatures of growth, against 47 K for guessing, and by 267 K (50%; +255 K) in 8 of decomposition, or 126 K (24%; +37 K) with graphite, against 86 K. Temperatures outside 50 to 650 °C count as those ends, and without graphite 9 of the 15 precursors didn't decompose below 650 °C. Most of the processes that grew the metal burn the ligands of Ru, Rh or Ir, and none confirms the model's growth from a chloride, or of a silicide or an aluminide. The model also missed our pass mark on published processes for Co, Cu, Ni, Pt, W and four nitrides, with no silicide or aluminide among them. They were listed beforehand, but the model was then changed after runs on closely related cycles, and a few weren't calculated. In rev-vdW-DF2 it grew the metal in 13 of 15 that did (7 if every adsorbate crowds every other, and 4 in RPBE), though two of those were only a Cu precursor's own decomposition. The count stayed at 13 until more of nitrogen's steps were added, which made it 14, but that came after these results had been seen, so the gain is no test. It grew the metal in just 2 of 12 more that had been set aside as poorer tests. It grew a conducting nitride in 2 of 10 that did, and only from 450 °C. Of 28 that gave an oxide, another nitride or nothing, it wrongly grew the conductor in 11 (4 with that crowding), and nothing in 14. With O₂ or O₃ as the only co-reactant, all 12 processes of Co, Cu, Ni and W really gave oxides, but it gave the metal in 7. It was off by a mean 122 K (23% of the absolute temperature; +89 K with its sign) in 11 lowest reported temperatures of growth, most of all on the nitrides, against 79 K for guessing their median. In 11 temperatures of decomposition, many only bounds and none on Cu or Ni, it was off by 264 K (51%; +264 K), or 135 K (26%; +84 K) with graphite, against 66 K. Those figures count as 650 °C the 2 that didn't grow below that, and the 7 that didn't decompose (1 with graphite)."], "members": [{"member": "Mo(110)", "note": "Perhaps lower in RPBE. At 225 °C in RPBE the deposit rises in step with the precursor's dose, though the precursor alone deposits almost nothing. That run has only the shared steps, and may crowd the precursor's own O, N or Si differently, so either result may be false. The precursor's carbon has no sink in the model's main runs, so any that stays shuts the face, and limits the growth by assumption. A lack of deposition by the precursor alone, or a window's upper end, is therefore no sign that it's stable. In the other limit, if its carbon can also become graphite with no barrier, which may be too easy, the precursor alone first goes on depositing at 150 °C in rev-vdW-DF2."}, {"member": "Mo(111)", "note": "No temperature can be given in RPBE. The precursor's carbon has no sink in the model's main runs, so any that stays shuts the face, and limits the growth by assumption. A lack of deposition by the precursor alone, or a window's upper end, is therefore no sign that it's stable. In the other limit, if its carbon can also become graphite with no barrier, which may be too easy, the precursor alone first goes on depositing at 250 °C in rev-vdW-DF2.", "optB88-vdW": 498.0}, {"member": "Mo(321)", "note": "In the model all sites are alike, and each fragment and top has the best place that was found, so on this face every site can act as the step's edge, and the terraces have no paths of their own. As the precursor lands, a ligand already lets go of much of its hold on the metal, so its binding includes that, and its first barriers aren't those of the whole molecule. Whether a search finds such a form is partly chance, and can make similar precursors' binding differ by over 2 eV. The precursor's carbon has no sink in the model's main runs, so any that stays shuts the face, and limits the growth by assumption. A lack of deposition by the precursor alone, or a window's upper end, is therefore no sign that it's stable. In the other limit, if its carbon can also become graphite with no barrier, which may be too easy, the precursor alone first goes on depositing at 150 °C in rev-vdW-DF2. Near or below the simulated amounts of C*, DFT's layers rebuild the face or react, so their saturation is unsure, and a real face may go on reacting.", "r²SCAN+rVV10": 473.0, "optB88-vdW": 448.0}]}, {"quantity": "the width of the film's window of self-limited growth up to 400 °C, in K (25 for each temperature in it)", "methods_and_checks": ["Our own mean-field simulations of thermal ALD on one face of the film, every 25 °C from 50 to 650 °C, with rate constants from plane-wave DFT: rev-vdW-DF2's structures and vibrations, and each functional's single points. The model has only the film's own surface and buries free carbon only where a quantity says so, so it can miss the decomposition that ends a real window. It assumes that by-products never return, so that an uphill cycle can run, that a dose of Si or B limits itself, and that just one layer of a compound film can react in a cycle, and mixes freely. It also assumes that H and a co-reactant's own species don't crowd the precursor's, though in DFT's layers they do. Many windows rest on that, so a note gives rev-vdW-DF2's value with shared crowding where it differs. Each cycle has its own list of steps, whose choice can change a carbon-bearing precursor's growth hundreds of times, and decide whether there is any. A full layer can jam, since a step's products need their whole size in it, which can give a false lack of growth. Growth can be very sensitive to those sizes: making one residue 7% smaller cut one cycle's a hundredfold, and giving fragments that differ only in H their own sizes, in place of one, moved some onsets by over 200 K, in several functionals alike. Growth counts as the film's where it's near its composition, the precursor doesn't go on depositing with its residues, and no one foreign solid stays favoured, with over one atom a nm² of its foreign elements on the face, through all the doses (in unlimited growth, the precursor's) of the last cycle, or of most of the last ones where they swing. One usually is after some dose, so a real film may be impure. Growth doesn't count as self-limited where a longer dose of the precursor, or of a co-reactant with Al or Zn, was found to raise the deposit steeply, to several layers. All four functionals put every checked deposition from a halide, a carbonyl or RuO4 too far uphill, by about half of its enthalpy's mean size, so a lack of growth, or etching, may be false even where they agree. This model missed our pass mark against published processes (70% of each outcome right, and temperatures within 50 K, better than guessing their median and 75% in order). So did an earlier version, whose cases guided its changes. It ran at its own doses, on flat faces, and is fitted to no case, but wasn't built blind to any. Growth counted, self-limited or not, at any temperature that the paper tried, unless one foreign solid stayed favoured. The figures are rev-vdW-DF2's. Its new cases are too few for a pass. Of 6 processes that grew the metal, it grew it in 3, but all of those are just old cases with one more dose. In 6 that grew an oxide or a nitride, it grew no metal, but nothing else either. For 7 precursors, its temperatures of decomposition were a mean 219 K from the published ones (42% of the absolute temperature; +162 K with its sign), or 120 K (23%; +40 K) if their carbon can become graphite, against 85 K for guessing their median. Many of the published ones are only upper bounds, and one is disputed. On the old cases, which are no test of the changes, it grew the metal in 19 of the 24 that did (RPBE in 4, and rev-vdW-DF2 in 2 if every adsorbate crowds every other), and wrongly in 3 of the 11 that didn't. It was off by 78 K (16%; +58 K) in 18 lowest reported temperatures of growth, against 47 K for guessing, and by 267 K (50%; +255 K) in 8 of decomposition, or 126 K (24%; +37 K) with graphite, against 86 K. Temperatures outside 50 to 650 °C count as those ends, and without graphite 9 of the 15 precursors didn't decompose below 650 °C. Most of the processes that grew the metal burn the ligands of Ru, Rh or Ir, and none confirms the model's growth from a chloride, or of a silicide or an aluminide. The model also missed our pass mark on published processes for Co, Cu, Ni, Pt, W and four nitrides, with no silicide or aluminide among them. They were listed beforehand, but the model was then changed after runs on closely related cycles, and a few weren't calculated. In rev-vdW-DF2 it grew the metal in 13 of 15 that did (7 if every adsorbate crowds every other, and 4 in RPBE), though two of those were only a Cu precursor's own decomposition. The count stayed at 13 until more of nitrogen's steps were added, which made it 14, but that came after these results had been seen, so the gain is no test. It grew the metal in just 2 of 12 more that had been set aside as poorer tests. It grew a conducting nitride in 2 of 10 that did, and only from 450 °C. Of 28 that gave an oxide, another nitride or nothing, it wrongly grew the conductor in 11 (4 with that crowding), and nothing in 14. With O₂ or O₃ as the only co-reactant, all 12 processes of Co, Cu, Ni and W really gave oxides, but it gave the metal in 7. It was off by a mean 122 K (23% of the absolute temperature; +89 K with its sign) in 11 lowest reported temperatures of growth, most of all on the nitrides, against 79 K for guessing their median. In 11 temperatures of decomposition, many only bounds and none on Cu or Ni, it was off by 264 K (51%; +264 K), or 135 K (26%; +84 K) with graphite, against 66 K. Those figures count as 650 °C the 2 that didn't grow below that, and the 7 that didn't decompose (1 with graphite)."], "members": [{"member": "Mo(110)", "note": "At 225 °C in RPBE the deposit rises in step with the precursor's dose, though the precursor alone deposits almost nothing. That run has only the shared steps, and may crowd the precursor's own O, N or Si differently, so either result may be false. The precursor's carbon has no sink in the model's main runs, so any that stays shuts the face, and limits the growth by assumption. A lack of deposition by the precursor alone, or a window's upper end, is therefore no sign that it's stable. In the other limit, if its carbon can also become graphite with no barrier, which may be too easy, the precursor alone first goes on depositing at 150 °C in rev-vdW-DF2. Growth counts as self-limited at 425 to 650 °C in rev-vdW-DF2; 475 to 650 °C in r²SCAN+rVV10, though it's unlimited at a lower temperature. Only thresholds tell the two apart, so it may still rise in step with the dose. Near or below the simulated amounts of O*, DFT's layers rebuild the face or react, so their saturation is unsure, and a real face may go on reacting.", "r²SCAN+rVV10": 0.0, "optB88-vdW": 0.0, "RPBE": 50.0}, {"member": "Mo(111)", "note": "With shared crowding, 0 K. The precursor's own deposition leaves 25 K of rev-vdW-DF2's window if its carbon can also become graphite with no barrier. At 350 °C rev-vdW-DF2 favours solid C after Mo(C6H6)2, by 0.86 eV an atom; and MoO2 after O3, by 1.56 eV an atom. The model keeps such atoms on top, for another dose to remove, so a real film may be less pure, or that solid. The precursor's carbon has no sink in the model's main runs, so any that stays shuts the face, and limits the growth by assumption. A lack of deposition by the precursor alone, or a window's upper end, is therefore no sign that it's stable. In the other limit, if its carbon can also become graphite with no barrier, which may be too easy, the precursor alone first goes on depositing at 250 °C in rev-vdW-DF2. MoO3 leaves as fast as its vapour pressure in the model allows at 625 to 650 °C in rev-vdW-DF2; 300 to 375 °C in RPBE. That rate is an upper bound, and the pressure can be several powers of ten off, so any etching, onset or end of growth there is unsure. At 325 °C in RPBE the cycles don't settle, but swing, and their mean is given. Such swings need the model's uniform layer, and may not be real. Up to 400 °C the film is etched as MoO3 in only some functionals (325 to 400 °C in RPBE), so that may be their error. At 325 °C that gas's vapour pressure is about 1e-17 Pa in rev-vdW-DF2, 1e-21 Pa in r²SCAN+rVV10, 1e-19 Pa in optB88-vdW and 1e-6 Pa in RPBE. Near or below the simulated amounts of O*, DFT's layers rebuild the face or react, so their saturation is unsure, and a real face may go on reacting.", "r²SCAN+rVV10": 75.0, "optB88-vdW": 75.0, "RPBE": 0.0}, {"member": "Mo(321)", "note": "With shared crowding, 0 K. The precursor's own deposition leaves 0 K of rev-vdW-DF2's window if its carbon can also become graphite with no barrier. At 375 °C rev-vdW-DF2 favours solid C after Mo(C6H6)2, by 0.42 eV an atom; and MoO2 after O3, by 1.68 eV an atom; and MoO2 after H2, by 0.40 eV an atom. The model keeps such atoms on top, for another dose to remove, so a real film may be less pure, or that solid. In the model all sites are alike, and each fragment and top has the best place that was found, so on this face every site can act as the step's edge, and the terraces have no paths of their own. As the precursor lands, a ligand already lets go of much of its hold on the metal, so its binding includes that, and its first barriers aren't those of the whole molecule. Whether a search finds such a form is partly chance, and can make similar precursors' binding differ by over 2 eV. The precursor's carbon has no sink in the model's main runs, so any that stays shuts the face, and limits the growth by assumption. A lack of deposition by the precursor alone, or a window's upper end, is therefore no sign that it's stable. In the other limit, if its carbon can also become graphite with no barrier, which may be too easy, the precursor alone first goes on depositing at 150 °C in rev-vdW-DF2. MoO3 leaves as fast as its vapour pressure in the model allows at 300 to 350 °C in RPBE. That rate is an upper bound, and the pressure can be several powers of ten off, so any etching, onset or end of growth there is unsure. Near or below the simulated amounts of C* and O*, DFT's layers rebuild the face or react, so their saturation is unsure, and a real face may go on reacting.", "r²SCAN+rVV10": 25.0, "optB88-vdW": 50.0}]}]}